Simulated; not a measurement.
{"series": "Reactions at a model of a silanol, in a model with no Si–H (silica, as Si(OH)4), at its H–OSi(OH)3: oxidative addition", "what_changes": "the molecule", "about": "These values are gathered from the members' own records, and the series may have further members that aren't given here. A pair of members is compared in the methods that have both. The methods disagree on it if two put it in opposite orders, each by more than any stated margin, and it's otherwise too close to tell if one is within that margin. Signs are counted likewise. A percentage is null where the mean size is within the margin. Agreement between methods doesn't show that they're right.", "quantities": [{"quantity": "the reaction's enthalpy at 298 K, in kJ/mol", "methods_and_checks": ["Single points in def2-TZVPD in PySCF, on ωB97X-D3(BJ) structures (or in a few cases ωB97X-V's) that the learned potential OrbMol-v2 proposed, with harmonic thermal terms. Each is one reaction of free molecules in the gas, which was listed by rule, and the pair may react faster in another way. Against measurements on small molecules, ωB97M-V missed three of our five marks. Its reaction enthalpies are off by 7 kJ/mol on average (8%) in 27 cases with no transition metal, which passed, and by 20 (24%) in 14 with one, which missed. Its 16 rates of abstraction are off threefold on average, which passed. Its 12 other rates are off twentyfold, and their changes between like cases by 106%, which missed. The worst are its only two of transition metals: Ti(NMe2)4 with NH3 is ten million times too slow, for no known reason, and Fe(CO)4 with H2, which changes spin, 20,000 times too fast. Its 20 activation energies are off by 7 kJ/mol (42%), which missed. In that order CCSD(T), which lacks that Ti case, is off by 6%, 16%, elevenfold, eightfold and 21%. Four more cases have no calculated rate. Nearly all the rates are of silanes and germanes, and none is of Mo, W, Ru, Rh or Ir, nor of an exchange between centres, a silylation, an addition to an oxo or a transfer of O. The second reactant is a small molecule that stands for one site of a surface, and its other groups only cap the bonds that would go on into the solid. It's free in the gas, so it lacks the solid's stiffness, crowding and neighbouring sites, and a cap that bends round and binds can set a value or a trend. Each molecule is taken as a monomer, though some dimerise, as many of Al's do. No site's model was checked against a measurement on a surface. So a small difference between two sites may be chance."], "members": [{"member": "Ru(C6H6) + Si(OH)4 → RuH(OSi(OH)3)(C6H6) (C6H6 is benzene, C6H6) (Ru(C6H6) as a triplet)", "note": "Ru(C6H6) is a fragment of the precursor Ru(C6H6)(chd), and the cost of making it is left out. In the product the new group has bent back and binds the metal again (Ru–O 2.19 Å, order 0.32), which lowers its enthalpy and entropy. A surface may not allow that, unless it's by a neighbouring group of the site itself. Its own record has other doubts.", "ωB97M-V": -179.7, "PW6B95-D3(BJ)": -179.0, "PBE0-D3(BJ)": -174.2, "r²SCAN-D4": -212.7}, {"member": "Ru(cymene) + Si(OH)4 → RuH(OSi(OH)3)(cymene) (cymene is p-cymene, C10H14) (Ru(cymene) as a triplet)", "note": "Ru(cymene) is a fragment of the precursor Ru(cymene)(chd), and the cost of making it is left out. In the product the new group has bent back and binds the metal again (Ru–O 2.20 Å, order 0.31), which lowers its enthalpy and entropy. A surface may not allow that, unless it's by a neighbouring group of the site itself. Its own record has other doubts.", "ωB97M-V": -199.5, "PW6B95-D3(BJ)": -197.5, "PBE0-D3(BJ)": -192.9, "r²SCAN-D4": -228.8}], "agreement": {"margin": 4.0, "all methods": {"on_each_member's_sign": {"agree": 2, "disagree": 0}, "on_each_pair's_order": {"agree": 1, "disagree": 0}}, "PW6B95-D3(BJ) against ωB97M-V": {"on_each_member's_sign": {"agree": 2, "disagree": 0}, "on_each_pair's_order": {"agree": 1, "disagree": 0}, "mean_difference": 1.35, "mean_absolute_difference_as_percent_of_the_mean_size": 0.7, "mean_absolute_difference_in_changes_between_members_as_percent_of_their_mean_size": 6.6}, "PBE0-D3(BJ) against ωB97M-V": {"on_each_member's_sign": {"agree": 2, "disagree": 0}, "on_each_pair's_order": {"agree": 1, "disagree": 0}, "mean_difference": 6.05, "mean_absolute_difference_as_percent_of_the_mean_size": 3.2, "mean_absolute_difference_in_changes_between_members_as_percent_of_their_mean_size": 5.6}, "r²SCAN-D4 against ωB97M-V": {"on_each_member's_sign": {"agree": 2, "disagree": 0}, "on_each_pair's_order": {"agree": 1, "disagree": 0}, "mean_difference": -31.2, "mean_absolute_difference_as_percent_of_the_mean_size": 16.4, "mean_absolute_difference_in_changes_between_members_as_percent_of_their_mean_size": 18.7}}}, {"quantity": "the enthalpy of the fastest path's highest saddle over the free reactants at 298 K, in kJ/mol", "methods_and_checks": ["Single points in def2-TZVPD in PySCF, on ωB97X-D3(BJ) structures (or in a few cases ωB97X-V's) that the learned potential OrbMol-v2 proposed, with harmonic thermal terms. Each is one reaction of free molecules in the gas, which was listed by rule, and the pair may react faster in another way. Against measurements on small molecules, ωB97M-V missed three of our five marks. Its reaction enthalpies are off by 7 kJ/mol on average (8%) in 27 cases with no transition metal, which passed, and by 20 (24%) in 14 with one, which missed. Its 16 rates of abstraction are off threefold on average, which passed. Its 12 other rates are off twentyfold, and their changes between like cases by 106%, which missed. The worst are its only two of transition metals: Ti(NMe2)4 with NH3 is ten million times too slow, for no known reason, and Fe(CO)4 with H2, which changes spin, 20,000 times too fast. Its 20 activation energies are off by 7 kJ/mol (42%), which missed. In that order CCSD(T), which lacks that Ti case, is off by 6%, 16%, elevenfold, eightfold and 21%. Four more cases have no calculated rate. Nearly all the rates are of silanes and germanes, and none is of Mo, W, Ru, Rh or Ir, nor of an exchange between centres, a silylation, an addition to an oxo or a transfer of O. The second reactant is a small molecule that stands for one site of a surface, and its other groups only cap the bonds that would go on into the solid. It's free in the gas, so it lacks the solid's stiffness, crowding and neighbouring sites, and a cap that bends round and binds can set a value or a trend. Each molecule is taken as a monomer, though some dimerise, as many of Al's do. No site's model was checked against a measurement on a surface. So a small difference between two sites may be chance."], "members": [{"member": "Ru(C6H6) + Si(OH)4 → RuH(OSi(OH)3)(C6H6) (C6H6 is benzene, C6H6) (Ru(C6H6) as a triplet)", "note": "Ru(C6H6) is a fragment of the precursor Ru(C6H6)(chd), and the cost of making it is left out. The highest saddle is also held by another of the model's groups (Ru–O 2.26 Å, order 0.27). Unless that is a neighbouring group of the site itself, a surface may not offer it, so the saddle may lie too low. Its own record has other doubts.", "ωB97M-V": -19.2, "PW6B95-D3(BJ)": -23.1, "PBE0-D3(BJ)": -19.3, "r²SCAN-D4": -48.3}, {"member": "Ru(cymene) + Si(OH)4 → RuH(OSi(OH)3)(cymene) (cymene is p-cymene, C10H14) (Ru(cymene) as a triplet)", "note": "Ru(cymene) is a fragment of the precursor Ru(cymene)(chd), and the cost of making it is left out. The highest saddle is also held by another of the model's groups (Ru–O 2.27 Å, order 0.26). Unless that is a neighbouring group of the site itself, a surface may not offer it, so the saddle may lie too low. Its own record has other doubts.", "ωB97M-V": -32.9, "PW6B95-D3(BJ)": -37.3, "PBE0-D3(BJ)": -31.9, "r²SCAN-D4": -59.1}], "agreement": {"margin": 4.0, "all methods": {"on_each_member's_sign": {"agree": 2, "disagree": 0}, "on_each_pair's_order": {"agree": 1, "disagree": 0}}, "PW6B95-D3(BJ) against ωB97M-V": {"on_each_member's_sign": {"agree": 2, "disagree": 0}, "on_each_pair's_order": {"agree": 1, "disagree": 0}, "mean_difference": -4.15, "mean_absolute_difference_as_percent_of_the_mean_size": 15.9, "mean_absolute_difference_in_changes_between_members_as_percent_of_their_mean_size": 3.6}, "PBE0-D3(BJ) against ωB97M-V": {"on_each_member's_sign": {"agree": 2, "disagree": 0}, "on_each_pair's_order": {"agree": 1, "disagree": 0}, "mean_difference": 0.45, "mean_absolute_difference_as_percent_of_the_mean_size": 2.1, "mean_absolute_difference_in_changes_between_members_as_percent_of_their_mean_size": 8.0}, "r²SCAN-D4 against ωB97M-V": {"on_each_member's_sign": {"agree": 2, "disagree": 0}, "on_each_pair's_order": {"agree": 1, "disagree": 0}, "mean_difference": -27.6, "mean_absolute_difference_as_percent_of_the_mean_size": 106.1, "mean_absolute_difference_in_changes_between_members_as_percent_of_their_mean_size": 21.2}}}]}